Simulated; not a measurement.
{"interface": "coincidence interface of W(110) with N-terminated TiN(111)", "series": ["Clean interfaces of W(110) with liners and caps", "Clean interfaces of conductors with N-terminated TiN(111)"], "method": "Plane-wave PAW r²SCAN in our DFT code, at 0 K, with a smooth cutoff centred on 510 eV. The cell is a superlattice of 174 atoms and 99 Å², with no vacuum. The wire, W, has its own lattice, and its partner is strained to fit. The atoms and the period were relaxed with 3×2 k-points in the plane and 0.25 eV of Gaussian smearing. The works are from single points with 6×3 k-points and 0.2 eV, extrapolated to no smearing, each with a search for lower electronic states, magnetic ones included. The superlattice's k-points are staggered along z on purpose, for which our DFT code can warn of an asymmetric mesh. A parted cell has 13 Å of vacuum and a dipole correction, and was shaken and relaxed, with the atoms at the superlattice's second interface held. No reconstruction of a bare face was searched for. r²SCAN+rVV10, PBEsol and RPBE are single points on those structures, scaled to their own volumes of W.", "search": "The learned potentials PET-MAD-XS and PET-MAD proposed forms of a slab, in two independent searches. They made 61 relaxations and 96 short anneals, over translations of one crystal and over the number of W atoms at the interface. DFT's low forms then had 12 anneals of 20 ps on another learned potential. The orientation and the partner's termination were chosen, and not searched. The interface was kept sharp, so mixing and reaction weren't tried. r²SCAN relaxed 9 of the forms. The lowest (on the finer mesh, where several were close), or a more symmetric one within 0.03 eV of it, was closed into the superlattice, whose second interface is as cut. That was relaxed again when shaken, and with the potential's likeliest vacancies and extra W atoms. Nothing there was over 0.05 eV lower.", "known_errors": "On the same structures of nine interfaces with small repeats and no magnetic metal, two of them with compound wires, VASP's r²SCAN (with rVV10 for one), on other k-points, gave works of separation within 0.05 J/m², and within 1.4%, of our DFT code's. In 12 interfaces with elemental wires that were drawn at random, and in five on SiO2, further anneals of twice the length, from another seed, found no form over 0.05 eV lower. No conductor's thickness was tested. A real liner is often amorphous, off its formula, oxidised or mixed with the wire, and a small cell has no widely spaced misfit dislocations.", "lab_check": "This sort missed its lab check, of works of adhesion. Differences between pairs were off by 1.35 J/m², or 143% of their measured size. Ours was the weakest of the one to three interfaces that we calculated for a pair. Those are at 0 K, and their bare faces can be far more reactive than real ones, while most measurements were made hot.", "doubts": ["Some of these results are doubtful; see the notes after them."], "works": {"about": "The work of adhesion parts the two materials, and leaves a perfect face of W, for which any atoms come from or go to its bulk. Where the interface had moved the partner's atoms far, its face was also relaxed as cut, and the lower one counts. The work of separation leaves each face with the atoms that it had at the interface, in the nearest minimum, which needn't be their lowest. The last work parts the wire itself, and leaves its 13 nearest atoms in the cell on the partner, in the nearest minimum.", "work_of_adhesion_J_m2": {"r²SCAN": 4.57, "r²SCAN+rVV10": 5.35, "PBEsol": 5.53, "RPBE": 3.82}, "work_of_separation_J_m2": {"r²SCAN": 4.9, "r²SCAN+rVV10": 5.69, "PBEsol": 5.85, "RPBE": 4.11}, "work_of_parting_within_the_wire_J_m2": {"r²SCAN": 6.65, "r²SCAN+rVV10": 7.36, "PBEsol": 6.71, "RPBE": 5.84}, "weaker_cut_by_the_works_of_separation_and_of_parting": {"between the materials": ["r²SCAN", "r²SCAN+rVV10", "PBEsol", "RPBE"]}}, "r²SCAN": {"surface_cells_of_wire_and_partner": [14, 13], "angle_between_their_shortest_lattice_vectors_deg": 0.8, "wire_strain_percent": 0, "partner_principal_strains_percent": [0.8, -2.2], "wire_thickness_A": 12.5, "partner_thickness_A": 8.9, "wire_atoms_in_a_full_layer": 14, "wire_atoms_added_at_the_interface": -1, "wires_outer_layers": [{"atoms": 13, "spacing_from_the_partners_first_layer_A": 1.28}], "pairs_across_the_interface": {"W-N": {"shortest_A": 2.06, "within_2.8_A": {"pairs_per_nm2": 39.2, "mean_A": 2.14}}, "W-Ti": {"shortest_A": 2.92, "within_3.86_A": {"pairs_per_nm2": 39.2, "mean_A": 3.08}}}, "layers": {"the wire's first layer": {"W": {"atoms": 13, "bader_charge_e": 0.81, "range_of_heights_A": 0.09}}, "the partner's first layer": {"N": {"atoms": 13, "bader_charge_e": -1.71, "range_of_heights_A": 0.11}}, "the wire's middle": {"W": {"atoms": 28, "bader_charge_e": 0.01}}, "the partner's middle": {"N": {"atoms": 26, "bader_charge_e": -1.84}, "Ti": {"atoms": 13, "bader_charge_e": 1.79}}}, "work_functions_of_the_bare_faces_eV": {"wire": 4.85, "partner, as strained": 6.99}, "with_more_or_fewer_of_the_wires_atoms": {"about": "These are on the relaxations' mesh, with atoms taken from or given to bulk W. The search's slabs have only about 8 Å of the wire, with a free face, and could slide and rebuild. The defects began in the wire's first two layers, and were relaxed with the period and the second interface held, so the two can differ.", "lowest_formation_energy_found_in_the_superlattice_eV": {"vacancy": 0.93, "extra atom": 2.73}, "lowest_slab_found_by_atoms_added_eV": {"-2": 1.06, "-1": 0.0, "0": 1.79}}}, "structure": {"about": "The superlattice's repeat, relaxed in r²SCAN, in Å. The interface is at z = 10.71, with the wire below it, and x is the wire's [-111].", "cell": [[7.318, 2.587, 0.0], [-1.83, 12.937, 0.0], [-1.001, -1.025, 21.429]], "atoms": ["W 1.970 11.354 0.991", "W -0.776 11.378 0.995", "W 4.707 11.330 0.996", "W 0.133 8.729 1.018", "W 2.871 8.728 1.028", "W 5.612 8.743 1.028", "W 3.826 13.959 1.033", "W 1.052 6.164 1.042", "W 3.810 6.176 1.060", "W 2.923 1.007 1.074", "W 2.019 3.602 1.085", "W 0.196 1.012 1.092", "W 6.580 6.197 1.099", "W 4.771 3.598 1.109", "W 1.051 10.058 3.263", "W 5.640 12.643 3.265", "W 3.786 10.055 3.271", "W -0.793 7.469 3.278", "W 2.911 12.641 3.281", "W 0.172 12.642 3.287", "W 1.958 7.470 3.288", "W 6.579 2.299 3.299", "W 4.707 7.475 3.301", "W 0.143 4.892 3.308", "W 3.831 2.300 3.309", "W 2.895 4.892 3.312", "W 1.084 2.306 3.317", "W 5.651 4.895 3.319", "W -0.750 11.354 5.509", "W 2.876 8.755 5.511", "W 0.138 8.751 5.511", "W 1.987 11.351 5.516", "W 3.828 13.941 5.516", "W 5.618 8.760 5.522", "W 4.721 11.345 5.524", "W 2.917 1.004 5.531", "W 1.049 6.178 5.531", "W 0.172 1.011 5.532", "W 4.741 3.601 5.533", "W 1.991 3.602 5.534", "W 3.800 6.184 5.535", "W -0.764 3.601 5.538", "W 1.029 10.040 7.728", "W -1.681 10.062 7.745", "W 3.750 10.032 7.754", "W 6.632 2.342 7.758", "W 3.888 2.339 7.760", "W 1.136 2.327 7.770", "W -0.828 7.443 7.774", "W 0.216 12.687 7.775", "W 2.931 12.672 7.782", "W 5.696 4.899 7.784", "W 1.925 7.445 7.786", "W 2.928 4.883 7.792", "W 4.693 7.451 7.793", "W 0.153 4.872 7.796", "W 5.482 8.685 10.022", "W 2.571 8.714 10.032", "W 1.047 6.073 10.035", "W 3.932 6.048 10.052", "W -0.499 3.447 10.062", "W 2.401 3.441 10.068", "W -0.395 8.715 10.072", "W 5.324 3.434 10.083", "W 0.963 0.864 10.103", "W 5.090 13.825 10.107", "W 3.899 11.265 10.111", "W 0.822 11.232 10.111", "W 2.099 13.825 10.112", "N 1.028 7.841 11.297", "N 5.375 10.449 11.298", "N 2.347 10.480 11.311", "N 3.962 7.821 11.313", "N -0.446 5.209 11.336", "N -0.691 10.484 11.346", "N 2.456 5.192 11.359", "N 5.368 5.179 11.377", "N 3.626 13.053 11.378", "N 0.966 2.607 11.391", "N 0.655 13.022 11.396", "N 3.888 2.629 11.402", "N -0.481 0.062 11.402", "Ti 3.812 9.590 12.558", "Ti -0.538 6.983 12.561", "Ti 0.846 9.594 12.569", "Ti 2.423 6.970 12.587", "Ti 5.195 12.178 12.608", "Ti 5.362 6.941 12.612", "Ti 0.977 4.344 12.647", "Ti 2.227 12.175 12.651", "Ti 3.918 4.349 12.671", "Ti -0.743 12.169 12.672", "Ti 5.447 1.798 12.686", "Ti -0.446 1.767 12.692", "Ti 2.495 1.779 12.702", "N 2.359 8.696 13.751", "N 5.309 8.691 13.755", "N -0.597 8.702 13.758", "N 0.933 6.101 13.772", "N 3.755 11.292 13.782", "N 3.879 6.088 13.805", "N 0.782 11.295 13.812", "N -0.500 3.499 13.835", "N -2.190 11.289 13.844", "N 2.454 3.503 13.862", "N 2.168 13.873 13.868", "N 5.396 3.499 13.875", "N 1.032 0.920 13.882", "Ti 2.308 10.399 14.998", "Ti 5.266 10.416 15.006", "Ti 0.898 7.825 15.012", "Ti 3.847 7.814 15.029", "Ti -0.659 10.402 15.034", "Ti 2.394 5.243 15.054", "Ti -0.535 5.232 15.055", "Ti 3.674 12.988 15.066", "Ti 5.343 5.222 15.082", "Ti 0.979 2.642 15.085", "Ti 0.716 13.002 15.102", "Ti -0.425 0.060 15.142", "Ti 3.940 2.635 15.156", "N 3.800 9.565 16.202", "N -0.572 6.982 16.210", "N 0.849 9.560 16.217", "N 2.370 6.981 16.228", "N -2.107 9.544 16.248", "N 5.301 6.978 16.258", "N 0.916 4.390 16.296", "N 2.245 12.148 16.302", "N -0.717 12.128 16.325", "N 3.900 4.362 16.364", "N 5.454 1.769 16.384", "N 2.487 1.769 16.398", "N -0.488 1.757 16.401", "Ti 2.336 8.727 17.384", "Ti 5.276 8.752 17.398", "Ti 0.893 6.170 17.417", "Ti 3.816 6.136 17.428", "Ti -0.590 8.698 17.435", "Ti -0.593 3.529 17.448", "Ti 3.778 11.281 17.465", "Ti 2.371 3.548 17.477", "Ti 0.824 11.266 17.496", "Ti -2.149 11.239 17.524", "Ti 1.041 0.898 17.590", "Ti 4.048 0.950 17.672", "Ti 5.377 3.429 17.729", "N 2.313 10.326 18.609", "N -2.055 7.803 18.638", "N -0.628 10.275 18.653", "N 3.753 12.804 18.762", "N 0.978 7.902 18.764", "N 3.890 7.937 18.781", "N -0.554 5.393 18.803", "N 0.805 12.801 18.813", "N 2.304 5.409 18.821", "N -0.226 -0.154 18.838", "N 5.158 5.411 18.857", "N 0.683 2.840 18.884", "N 3.524 2.846 18.960", "W -0.683 11.683 20.139", "W 3.881 14.300 20.140", "W -1.883 6.326 20.169", "W 0.926 6.328 20.184", "W 2.668 8.919 20.185", "W 3.754 6.349 20.193", "W 1.971 11.597 20.199", "W -0.757 3.786 20.211", "W 2.034 3.805 20.235", "W -0.006 8.993 20.294", "W 4.622 11.542 20.296", "W 0.138 1.274 20.303", "W 2.918 1.257 20.311", "W 4.753 3.864 20.356"]}, "notes_on_the_results": {"doubts": ["For the cell that is parted in the wire our DFT code warned of unconfirmed_nonmagnetic_state (in r²SCAN and r²SCAN+rVV10)."]}, "run_times": ["search for the interface's forms with the learned potentials PET-MAD-XS and PET-MAD, 2 runs (147 atoms): 943 to 963 s each on 16 vCPUs (AMD EPYC).", "r²SCAN relaxation of a bulk crystal, in our DFT code, 2 runs (2 to 8 atoms): 8 to 11 s each on 8 vCPUs (AMD EPYC).", "r²SCAN relaxation, in our DFT code, 4 runs (145 to 147 atoms): 177 to 307 s each on 16 vCPUs (AMD EPYC).", "anneals by molecular dynamics, and relaxations with a learned potential, and not DFT, 3 runs (145 to 147 atoms): 325 to 401 s each on one shared H100.", "r²SCAN relaxation, in our DFT code, 13 runs (145 to 175 atoms): 13 to 36 s each on one H200.", "r²SCAN relaxation, in our DFT code, 3 runs (145 to 175 atoms): 12 to 24 s each on one H100.", "r²SCAN single point, in our DFT code (146 atoms): 15 s on one H100.", "r²SCAN single point, in our DFT code, 5 runs (146 to 175 atoms): 14 to 140 s each on one H200.", "search for the second interface's translation with the learned potential PET-MAD (174 atoms): 184 s on 8 vCPUs (AMD EPYC).", "search for vacancies and extra atoms with the learned potential PET-MAD (174 atoms): 204 s on 16 vCPUs (AMD EPYC).", "r²SCAN+rVV10 relaxation of a bulk crystal, in our DFT code (2 atoms): 7 s on 8 vCPUs (AMD EPYC).", "r²SCAN+rVV10 single point, in our DFT code, 4 runs (174 to 175 atoms): 54 to 146 s each on one H200.", "PBEsol relaxation of a bulk crystal, in our DFT code (2 atoms): 7 s on 8 vCPUs (AMD EPYC).", "PBEsol single point, in our DFT code, 4 runs (174 to 175 atoms): 29 to 50 s each on one H200.", "RPBE relaxation of a bulk crystal, in our DFT code (2 atoms): 8 s on 8 vCPUs (AMD EPYC).", "RPBE single point, in our DFT code, 4 runs (174 to 175 atoms): 32 to 49 s each on one H200."]}